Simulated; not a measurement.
{"property": "cleavage", "host": "Ge", "host_structure": "diamond-cubic", "plane": "(1 0 0)", "series": ["The cleavage of diamond-cubic Ge", "The cleavage of diamond-cubic crystals on (1 0 0)"], "definition": "The work of separation is the energy to part the crystal at a cut, per unit area, and so is the sum of the two new faces' energies. The rigid one moves the two sides apart with no atom relaxed, and the traction is its slope with the opening. The cut is the one with the lowest relaxed work that was found in the plane's own cell, and the lowest work also counts any wider cell that was searched. Griffith's toughness is the stress intensity at which a sharp mode-I crack on this plane releases the lowest work, by anisotropic elasticity in plane strain. It is given as a range over the directions of the crack's front. It leaves out lattice trapping and plastic flow, so a ductile metal's real toughness is far higher. The z axis is the plane's normal, so a slab's upper face is (1 0 0).", "method": "r²SCAN in VASP 6.6.1 (a patched build), on 14 atoms that are 19.9 Å thick, in a cell of 4.02 × 4.02 Å, with about 12.5 Å of vacuum once they're apart. The learned potential PET-MAD ranked 1 cut of the plane's own cell, and searched the lowest for other forms, in 36 relaxations from shakes and bursts of heat. It searched 3 doubled cells and the 2×2 one likewise, for reconstructions and stepped cuts, in 3820 more. r²SCAN then relaxed the starts that are listed, and every value and structure here is DFT's. No atom was added or removed, and a reconstruction of a longer period would be missed. Proposed forms in which a layer peels off, or a whole dense plane of a clean face slides onto other sites, were left out, since in a metastable crystal they begin another phase. The slab's middle, with 4 of its atoms, was held as in the crystal. The rest was relaxed on 32 k-points, and the energy is on 81 k-points, with Gaussian smearing of 0.1 eV and, where its faces differ, a dipole correction. A relaxation had that only if the slab has a gap and its two vacuum levels differ by over 1 eV. The closed cell has the same points in the plane, and its cut was opened by lengthening its third vector, with fewer points along that as it opens. All values are from plane waves to 600 eV and the PAW dataset Ge_d_GW. Stresses were corrected for the basis's Pulay stress. Moments, parallel on each face, were tried on the atoms that lose bonds, in the rigid cut and in any low slab with a gap under 0.6 eV. A magnetic state is given if it's over 4 meV lower, so where moments are just setting in, a traction can be too high by a few per cent of the peak. PBEsol and r²SCAN+rVV10 repeated the key energies, and the traction at r²SCAN's peak, as single points on its structures, strained to their own lattices, but for r²SCAN+rVV10, which is on r²SCAN's. HSE06 repeated the relaxed work on the unstrained structures and 16 k-points, with r²SCAN's change to the finer mesh added. The other functionals had the starting moments of r²SCAN's magnetic states, and tried no others. Bader's charges are from critic2. In Si's buckled faces they make the raised atoms positive, though those are usually held to take the electrons, so they aren't a measure of how the dangling bonds are filled. Neighbours are listed out to 3.00 Å, or to 1.22 times the nearest one's distance if that is more, and gaps are those on the k-mesh. There is no spin–orbit coupling, zero-point motion or temperature.", "known_errors": "On the cases calculated so far, the main method missed its check against published measurements, most of them taken from abstracts or at second hand: Griffith's toughness was off by 31% (0.18 MPa√m) at the median of 37 measured planes of brittle crystals, and too low in 25, and the order was right in 92% of the pairs whose measurements differ by over 30%. The plane of lowest toughness was one that is seen to cleave most readily in 36 of 47 crystals. In a sample of planes, a finer k-mesh or a thicker slab moved the work by under 1%, but by 3% where a face reconstructs deeply. Single points in a second code, our DFT code, on the same structures gave most works within 2%, and all within about 4%. With dispersion a slab still attracts its images: twice the vacuum raised such functionals' works by up to 0.013 J/m², which is 3% of a layered crystal's. A harder search of the wider cells was then added wherever a wider form competes, except in metallic elements, but such a plane may have a still lower one. The traction is that of the cut of the lowest rigid work, and on the learned potential another cut's peak is over 10% lower in 4% of planes.", "doubts": ["Some of these results are doubtful; see the notes after them."], "rigid_work_of_separation_J_per_m2": {"r2SCAN": 3.44, "PBEsol": 3.25, "r2SCAN+rVV10": 3.72}, "relaxed_work_of_separation_J_per_m2": {"r2SCAN": 3.22, "PBEsol": 3.01, "r2SCAN+rVV10": 3.49, "HSE06": 3.22}, "relaxed_work_of_separation_in_a_wider_cell_J_per_m2": {"r2SCAN": 2.12, "PBEsol": 1.917, "r2SCAN+rVV10": 2.39, "HSE06": 2.05}, "agreement_on_the_lowest_work": "The methods span 0.473 J/m², or 22% of their mean size.", "peak_traction_GPa": {"r2SCAN": 24.3, "PBEsol": 21.2, "r2SCAN+rVV10": 25.0}, "agreement_on_the_traction": "The methods span 3.8 GPa, or 16% of their mean size.", "opening_at_the_peak_r2SCAN_ang": 0.6, "Griffith_toughness_r2SCAN_MPa_sqrt_m": [0.52, 0.53], "stiffness_along_the_normal_r2SCAN_GPa": 124, "cut": {"bonds_broken_in_the_cell": "2 Ge–Ge of 2.46 Å", "outermost_atoms": "1 Ge on both faces", "gap_between_its_atomic_planes_ang": 1.42, "bonds_broken_per_nm2": 12.4, "rigid_work_per_broken_bond_r2SCAN_eV": 1.73}, "perfect_crystal_r2SCAN": {"space_group": "Fd-3m (227)", "conventional_cell_to_which_the_indices_refer": {"a_ang": 5.681}, "gap_eV": 0.31, "atoms": [{"element": "Ge", "neighbours_ang": "4 Ge at 2.460", "bader_charge_e": 0.0}]}, "rigid_opening_r2SCAN": {"columns": ["opening_ang", "energy_J_per_m2", "traction_GPa", "gap_eV", "largest_moment_muB"], "rows": ["0 | 0.0 | 0.07 | 0.31 | –", "0.15 | 0.081 | 9.81 | 0.14 | –", "0.3 | 0.296 | 17.6 | 0.06 | –", "0.45 | 0.607 | 23.0 | 0.0 | –", "0.6 | 0.965 | 24.3 | 0.0 | –", "0.8 | 1.433 | 22.8 | 0.0 | –", "1.05 | 1.965 | 18.2 | 0.0 | –", "1.4 | 2.505 | 13.4 | 0.0 | –", "1.9 | 2.971 | 6.8 | 0.0 | –", "2.6 | 3.269 | 2.52 | 0.0 | 0.11", "3.6 | 3.399 | 0.58 | 0.0 | 0.12", "apart | 3.435 | – | 0.0 | 0.12"]}, "starts_on_the_coarser_mesh_r2SCAN": [{"start": "the rigid cut", "work_J_per_m2": 3.41}, {"start": "the potential's lowest", "work_J_per_m2": 3.22, "ended": "as the one given"}, {"start": "a shake of the best", "work_J_per_m2": 3.22}, {"start": "the potential's lowest", "cells": 4, "work_J_per_m2": 2.12, "ended": "as the one given"}, {"start": "the potential's lowest", "cells": 2, "work_J_per_m2": 2.22}, {"start": "the potential's lowest", "cells": 4, "cut": "another, which is stepped", "work_J_per_m2": 2.4}, {"start": "a shake of the best", "cells": 4, "work_J_per_m2": 2.12}], "relaxed_slab_r2SCAN": {"slab_gap_eV": 0.0, "work_function_eV": 4.57, "outermost_atoms_of_either_face": [{"element": "Ge", "depth_ang": 0.0, "moved_outwards_ang": -0.17, "moved_sideways_ang": 0.86, "neighbours_ang": "2 Ge at 2.483", "bader_charge_e": 0.16}, {"element": "Ge", "depth_ang": 1.19, "moved_outwards_ang": 0.06, "moved_sideways_ang": 0.0, "neighbours_ang": "1 Ge at 2.464, 2 Ge at 2.483, 1 Ge at 2.517", "bader_charge_e": -0.16}], "structure": {"cell_ang": [[4.017, 0.0, 0.0], [0.0, 4.017, 0.0], [0.0, 0.0, 31.0]], "atoms_ang": ["Ge -0.856 2.009 6.425", "Ge 4.013 4.017 7.611", "Ge 1.972 4.017 9.084", "Ge 6.023 6.026 10.510", "Ge 4.017 6.026 11.930", "Ge 8.034 8.035 13.351", "Ge 6.026 8.035 14.771", "Ge 10.043 10.043 16.192", "Ge 8.034 10.043 17.612", "Ge 12.052 12.052 19.033", "Ge 10.046 12.052 20.453", "Ge 14.097 14.060 21.879", "Ge 12.055 14.060 23.352", "Ge 16.925 16.069 24.538"]}}, "slab_in_the_wider_cell_r2SCAN": {"cell": "8.03 × 8.03 Å", "sort": "a reconstruction of the same cut", "slab_gap_eV": 0.07, "work_function_eV": 4.7, "outermost_atoms_of_either_face": [{"element": "Ge", "depth_ang": 0.0, "neighbours_ang": "3 Ge at 2.534", "bader_charge_e": 0.1}, {"element": "Ge", "depth_ang": 0.82, "neighbours_ang": "2 Ge at 2.445, 1 Ge at 2.534", "bader_charge_e": 0.03}, {"element": "Ge", "depth_ang": 0.83, "neighbours_ang": "2 Ge at 2.445, 1 Ge at 2.535", "bader_charge_e": 0.03}, {"element": "Ge", "depth_ang": 1.61, "neighbours_ang": "1 Ge at 2.446, 2 Ge at 2.495, 1 Ge at 2.534", "bader_charge_e": -0.06}], "structure": {"cell_ang": [[8.034, 0.0, 0.0], [0.0, 8.034, 0.0], [0.0, 0.0, 31.0]], "atoms_ang": ["Ge -0.986 2.009 6.831", "Ge 4.112 3.892 7.614", "Ge 2.012 4.016 8.948", "Ge 6.058 6.023 10.607", "Ge 4.001 6.025 11.928", "Ge 8.033 8.034 13.351", "Ge 6.025 8.034 14.771", "Ge 10.042 10.043 16.191", "Ge 8.033 10.043 17.611", "Ge 12.066 12.052 19.034", "Ge 10.009 12.054 20.355", "Ge 14.055 14.061 22.014", "Ge 11.955 14.185 23.348", "Ge 17.053 16.068 24.131", "Ge -0.623 6.027 6.005", "Ge 4.113 8.158 7.614", "Ge 2.014 8.032 8.948", "Ge 5.999 10.041 10.607", "Ge 3.958 10.043 11.930", "Ge 8.033 12.051 13.351", "Ge 6.025 12.051 14.771", "Ge 10.042 14.060 16.191", "Ge 8.033 14.060 17.611", "Ge 12.109 16.069 19.032", "Ge 10.068 16.071 20.355", "Ge 14.053 18.079 22.014", "Ge 11.954 17.953 23.348", "Ge 16.690 20.085 24.957", "Ge 4.651 2.008 6.008", "Ge 7.949 4.143 7.613", "Ge 6.030 4.014 9.214", "Ge 10.072 6.025 10.413", "Ge 8.099 6.025 11.930", "Ge 12.051 8.034 13.351", "Ge 10.042 8.034 14.771", "Ge 14.059 10.043 16.191", "Ge 12.051 10.043 17.611", "Ge 16.002 12.052 19.032", "Ge 14.029 12.053 20.549", "Ge 18.071 14.063 21.748", "Ge 16.152 13.934 23.349", "Ge 19.450 16.069 24.954", "Ge 5.016 6.025 6.830", "Ge 7.949 7.909 7.614", "Ge 6.031 8.031 9.215", "Ge 10.021 10.041 10.412", "Ge 8.056 10.043 11.927", "Ge 12.051 12.051 13.351", "Ge 10.042 12.051 14.771", "Ge 14.059 14.060 16.191", "Ge 12.051 14.060 17.611", "Ge 16.045 16.069 19.035", "Ge 14.080 16.070 20.550", "Ge 18.070 18.080 21.748", "Ge 16.152 18.202 23.348", "Ge 19.085 20.086 24.133"]}}, "notes_on_the_results": {"doubts": ["From either of two starts, a single point for PBEsol's value kept under half the moments of the state that it repeats, so it may be another magnetic state's."]}, "run_times": ["r²SCAN relaxation of the crystal, in VASP (2 atoms): 154 s on 16 vCPUs (AMD EPYC).", "a search of cuts and their faces on the learned potential PET-MAD (14 atoms): 76 s on 16 vCPUs (Intel Xeon).", "r²SCAN relaxation of a slab, in VASP, 4 runs (14 to 28 atoms): 624 to 2,995 s each on 16 vCPUs (AMD EPYC).", "r²SCAN trial of moments, in VASP, 4 runs (14 to 28 atoms): 517 to 3,006 s each on 16 vCPUs (AMD EPYC, Intel Xeon).", "r²SCAN relaxation of a slab, from a shake, in VASP (14 atoms): 2,357 s on 16 vCPUs (AMD EPYC).", "r²SCAN single point of the closed cell, in VASP, 2 runs (14 atoms): 89 to 387 s each on 16 vCPUs (AMD EPYC).", "r²SCAN single point of a slab, in VASP, 3 runs (14 atoms): 257 to 3,705 s each on 16 vCPUs (AMD EPYC).", "r²SCAN single point of a partly opened cut, in VASP, 10 runs (14 atoms): 942 to 8,171 s each on 16 vCPUs (AMD EPYC).", "PBEsol relaxation of the crystal, in VASP (2 atoms): 26 s on 16 vCPUs (AMD EPYC).", "PBEsol single point of the closed cell, in VASP (14 atoms): 95 s on 16 vCPUs (AMD EPYC).", "PBEsol single point of a slab, in VASP, 3 runs (14 atoms): 236 to 838 s each on 16 vCPUs (AMD EPYC).", "PBEsol single point of a partly opened cut, in VASP (14 atoms): 533 s on 16 vCPUs (AMD EPYC).", "r²SCAN+rVV10 single point of the closed cell, in VASP (14 atoms): 301 s on 16 vCPUs (AMD EPYC).", "r²SCAN+rVV10 single point of a slab, in VASP, 2 runs (14 atoms): 670 to 1,043 s each on 16 vCPUs (AMD EPYC).", "r²SCAN+rVV10 single point of a partly opened cut, in VASP (14 atoms): 725 s on 16 vCPUs (AMD EPYC).", "HSE06 single point of the closed cell, in VASP (14 atoms): 1,851 s on 32 vCPUs (Intel Xeon).", "HSE06 single point of a slab, in VASP, 3 runs (14 to 56 atoms): 4,944 to 30,755 s each on 32 vCPUs (AMD EPYC).", "a search of faces in a wider cell on the learned potential PET-MAD, 8 runs (28 to 56 atoms): 306 to 4,032 s each on 16 vCPUs (AMD EPYC, Intel Xeon).", "r²SCAN relaxation of a slab, in VASP, 5 runs (56 atoms): 3,520 to 15,015 s each on 32 vCPUs (AMD EPYC).", "r²SCAN trial of moments, in VASP, 4 runs (56 atoms): 3,485 to 11,216 s each on 32 vCPUs (AMD EPYC).", "r²SCAN relaxation of a slab, from a shake, in VASP (56 atoms): 6,965 s on 32 vCPUs (Intel Xeon).", "r²SCAN single point of a slab, in VASP, 4 runs (56 atoms): 1,966 to 15,266 s each on 32 vCPUs (AMD EPYC, Intel Xeon).", "PBEsol single point of a slab, in VASP, 2 runs (56 atoms): 3,767 to 4,370 s each on 32 vCPUs (AMD EPYC, Intel Xeon).", "r²SCAN+rVV10 single point of a slab, in VASP, 2 runs (56 atoms): 9,952 to 13,657 s each on 32 vCPUs (AMD EPYC).", "r²SCAN phonons and stiffness of the unstrained crystal, in VASP (32 atoms): 3,230 s on 32 vCPUs (AMD EPYC)."]}